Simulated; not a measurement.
{"series": "Local modes of Cl_S–O_S in bulk 2H-MoS₂, by charge", "what_changes": "the charge", "about": "These values are gathered from the members' own records, and the series may have further members that aren't given here. A pair of members is compared in the methods that have both. The methods disagree on it if two put it in opposite orders, each by more than any stated margin, and it's otherwise too close to tell if one is within that margin. Signs are counted likewise. A percentage is null where the mean size is within the margin. Agreement between methods doesn't show that they're right.", "quantities": [{"quantity": "the harmonic wavenumber of the highest local vibrational mode of the defect's light atoms and their neighbours, in cm⁻¹", "methods_and_checks": ["Plane-wave PAW DFT in VASP, by finite displacements, in cells of 64 to 224 sites. Each method relaxes the defect itself, on one fixed lattice. A mode counts as local only outside the host's phonon bands, so a defect with none may still vibrate faster than one whose mode lies in a gap between them. Another method's value is for the mode that is highest in r²SCAN, though it may not be that method's own highest. It's r²SCAN's value times their ratio, which may be from a smaller cell or fewer k-points. A small v is a vacancy. For modes of heavier atoms, r²SCAN passed a check against 45 measured lines in semiconductors, with none in an oxide. It found no mode for one. Its harmonic values of the rest were 2.0% off on average and 9% at worst, and its changes between defects in one host were 8% off, with the right sign in 269 of the 270 that were over 3%. HSE06 was about 2% off, and PBEsol and RPBE 3 to 4% too low."], "members": [{"member": "0", "note": "In r²SCAN it lies 9% above the host's phonon bands. The light atom with the largest share is O (82%), which is nearest to Mo at 2.02 Å and Mo at 2.06 Å.", "r²SCAN": 521.0, "HSE06": 531.0, "PBEsol": 510.0, "RPBE": 502.0}, {"member": "+1", "note": "In r²SCAN it lies 11% above the host's phonon bands. The light atom with the largest share is O (80%), which is nearest to Mo at 2.05 Å and Mo at 2.05 Å.", "r²SCAN": 530.0, "HSE06": 542.0, "PBEsol": 520.0, "RPBE": 511.0}], "agreement": {"margin": 10.0, "all methods": {"on_each_member's_sign": {"agree": 2, "disagree": 0}, "on_each_pair's_order": {"agree": 0, "disagree": 0, "too_close_to_tell": 1}}, "HSE06 against r²SCAN": {"on_each_member's_sign": {"agree": 2, "disagree": 0}, "on_each_pair's_order": {"agree": 0, "disagree": 0, "too_close_to_tell": 1}, "mean_difference": 11.0, "mean_absolute_difference_as_percent_of_the_mean_size": 2.1, "mean_absolute_difference_in_changes_between_members_as_percent_of_their_mean_size": null}, "PBEsol against r²SCAN": {"on_each_member's_sign": {"agree": 2, "disagree": 0}, "on_each_pair's_order": {"agree": 0, "disagree": 0, "too_close_to_tell": 1}, "mean_difference": -10.5, "mean_absolute_difference_as_percent_of_the_mean_size": 2.0, "mean_absolute_difference_in_changes_between_members_as_percent_of_their_mean_size": null}, "RPBE against r²SCAN": {"on_each_member's_sign": {"agree": 2, "disagree": 0}, "on_each_pair's_order": {"agree": 0, "disagree": 0, "too_close_to_tell": 1}, "mean_difference": -19.0, "mean_absolute_difference_as_percent_of_the_mean_size": 3.6, "mean_absolute_difference_in_changes_between_members_as_percent_of_their_mean_size": null}}}]}